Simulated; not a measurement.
{"series": "Adsorption of SiH3(NMe2) on bare oxides, beyond DFT", "what_changes": "the oxide", "about": "These values are gathered from the members' own records, and the series may have further members that aren't given here. A pair of members is compared in the methods that have both. The methods disagree on it if two put it in opposite orders, each by more than any stated margin, and it's otherwise too close to tell if one is within that margin. Signs are counted likewise. A percentage is null where the mean size is within the margin. Agreement between methods doesn't show that they're right.", "quantities": [{"quantity": "adsorption energy, in eV", "methods_and_checks": ["Plane-wave PAW DFT, with one adsorbate in a periodic slab's cell. A learned potential proposed the poses, r²SCAN+rVV10 relaxed the best, and the other functionals took its lowest structure, which they relaxed again on metals and left as it was elsewhere, so another form may be lower in them. Each value is for the lowest structure found in which the adsorbate stays whole, counted from the clean slab and the free adsorbate, and is negative for binding. A member that reacted in every start, or in effect in its lowest structure, is missing. Reactions weren't searched for and no barrier was calculated, so a member with no remark on a lower product may be only metastable too. Members can also differ in their cell, as each one's coverage shows, and unlike surfaces in their slab's thickness and in how fully they're ended. The methods beyond DFT are single points on r²SCAN+rVV10's structures. The RPA takes the whole slab and PBEsol's orbitals, and rSE adds renormalised single excitations. A CCSD(T)-corrected value is RPA+rSE's on the slab, or failing that r²SCAN+rVV10's, plus CCSD(T)'s difference from it on a capped cluster."], "members": [{"member": "bare anatase TiO₂(101)", "note": "0.9 per nm²; N bonded to the surface's Ti at 2.36 Å; in r²SCAN+rVV10 its class is unchecked against measurements; in RPA+rSE its class is unchecked against measurements", "RPA+rSE": -1.4, "RPA": -1.04, "r²SCAN+rVV10": -1.17, "rev-vdW-DF2": -1.0, "RPBE-D3": -1.06, "HSE06-D3": -1.26, "ωB97M-V": -1.23}, {"member": "bare monoclinic ZrO₂(-111)", "note": "0.8 per nm²; Si bonded to the surface's O at 1.68 Å; in r²SCAN+rVV10 its class is unchecked against measurements; in RPA+rSE its class is unchecked against measurements", "RPA+rSE": -1.7, "RPA": -1.42, "r²SCAN+rVV10": -1.72, "rev-vdW-DF2": -1.36, "RPBE-D3": -1.24, "HSE06-D3": -1.89, "ωB97M-V": -1.81}, {"member": "bare monoclinic HfO₂(-111)", "note": "0.8 per nm²; N bonded to the surface's Hf at 2.37 Å; in r²SCAN+rVV10 its class is unchecked against measurements; in RPA+rSE its class is unchecked against measurements", "RPA+rSE": -1.84, "RPA": -1.57, "r²SCAN+rVV10": -1.87, "rev-vdW-DF2": -1.45, "RPBE-D3": -1.27, "HSE06-D3": -2.05, "ωB97M-V": -1.9}], "agreement": {"margin": 0.05, "all methods": {"on_each_member's_sign": {"agree": 3, "disagree": 0}, "on_each_pair's_order": {"agree": 2, "disagree": 0, "too_close_to_tell": 1}}, "RPA against RPA+rSE": {"on_each_member's_sign": {"agree": 3, "disagree": 0}, "on_each_pair's_order": {"agree": 3, "disagree": 0}, "mean_difference": 0.303, "mean_absolute_difference_as_percent_of_the_mean_size": 18.4, "mean_absolute_difference_in_changes_between_members_as_percent_of_their_mean_size": 20.5}, "r²SCAN+rVV10 against RPA+rSE": {"on_each_member's_sign": {"agree": 3, "disagree": 0}, "on_each_pair's_order": {"agree": 3, "disagree": 0}, "mean_difference": 0.06, "mean_absolute_difference_as_percent_of_the_mean_size": 5.7, "mean_absolute_difference_in_changes_between_members_as_percent_of_their_mean_size": 59.1}, "rev-vdW-DF2 against RPA+rSE": {"on_each_member's_sign": {"agree": 3, "disagree": 0}, "on_each_pair's_order": {"agree": 3, "disagree": 0}, "mean_difference": 0.377, "mean_absolute_difference_as_percent_of_the_mean_size": 22.9, "mean_absolute_difference_in_changes_between_members_as_percent_of_their_mean_size": 13.6}, "RPBE-D3 against RPA+rSE": {"on_each_member's_sign": {"agree": 3, "disagree": 0}, "on_each_pair's_order": {"agree": 2, "disagree": 0, "too_close_to_tell": 1}, "mean_difference": 0.457, "mean_absolute_difference_as_percent_of_the_mean_size": 27.7, "mean_absolute_difference_in_changes_between_members_as_percent_of_their_mean_size": 52.3}, "HSE06-D3 against RPA+rSE": {"on_each_member's_sign": {"agree": 3, "disagree": 0}, "on_each_pair's_order": {"agree": 3, "disagree": 0}, "mean_difference": -0.0867, "mean_absolute_difference_as_percent_of_the_mean_size": 10.9, "mean_absolute_difference_in_changes_between_members_as_percent_of_their_mean_size": 79.5}, "ωB97M-V against RPA+rSE": {"on_each_member's_sign": {"agree": 3, "disagree": 0}, "on_each_pair's_order": {"agree": 3, "disagree": 0}, "mean_difference": 0.0, "mean_absolute_difference_as_percent_of_the_mean_size": 6.9, "mean_absolute_difference_in_changes_between_members_as_percent_of_their_mean_size": 63.6}}}]}